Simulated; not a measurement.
{"material": "Cmc2₁ Al₄CO₄(110) on Pnma YAlO₃(110)", "family": "junctions of semiconductors and insulators", "design": {"substrate": "YAlO3", "film": "Al4CO4", "fit": 1}, "method": "One abrupt interface between two stoichiometric slabs in vacuum, at 0 K, with the film strained to the substrate. Indices are on the axes of each space group's standard setting. Each crystal was relaxed beforehand in r²SCAN+rVV10 in VASP. The learned potential PET-MAD ranked its faces and endings, and with D3 chose the arrangement, and but for magnetic metals and some other magnets set the film's thinning and inner displacements and each slab's far face, which DFT holds as they are. r²SCAN+rVV10 in our DFT code (PAW, 480 eV, dipole correction) relaxed up to 6 Å on each side of the interface, and the same atoms of each slab alone, for up to three pairs of endings. The values are those of the pair with the highest work of separation less the cost of its two cuts, which is the potential's less what the bare slabs gain in DFT. Band edges are those of the unstrained bulk crystals in HSE06, plus any spin–orbit shift from r²SCAN in VASP, lined up by the atoms' potentials in each slab's middle, and followed to the interface along any field there.", "check_against_measurements": {"summary": "The valence offsets were compared with published measurements on 103 pairs, whatever face was measured, and the conduction offsets on 40, many of them derived from measured gaps. They were 0.91 and 0.93 eV off (root mean square). Half of the valence offsets were within 0.38 eV, but 19 missed by over 1 eV, and the worst by 3.9 eV. Sorted afterwards, those with a face that is said to be made neutral by a partly filled plane, or with a warning of a field, did no better than predicting no change, and those with a gap of over 6 eV were about 1.2 eV off. The work and the dipole are unchecked. About a fifth of the library was added after this comparison: most of its magnets, ordered alloys and semimetals, every crystal of over 24 atoms, and those with Pr, Nd or a noble gas.", "properties": {"valence offset": {"bar": "missed, with a mean error in a change of 0.92 eV, against a bar of 0.35 and 1.76 for predicting no change", "least_change_taken_as_resolved": "0.95 eV"}, "conduction offset": {"bar": "missed, with a mean error in a change of 0.70 eV, against a bar of 0.35 and 1.42 for predicting no change", "least_change_taken_as_resolved": "0.95 eV"}}}, "warnings": ["Nothing tests how far the two crystals would react in time, or whether this interface could be grown. Other faces, endings or oxygen contents can give very different values."], "caution": "Some of these results are doubtful; see the notes after them.", "substrate": {"formula": "YAlO3", "space_group": "Pnma", "lattice_lengths_A": [5.308, 7.359, 5.168], "face": "(110)", "cells_in_the_ending": 1, "outer_planes_before_relaxing": "YO, O₂ at 0.5 Å, Al₂ at 1.3 Å, YO₂ at 2.1 Å (the cut goes through a plane of Y₂O₄, and leaves it partly filled, with YO₂)", "on_the_relaxed_bare_face": "each element's outermost atom lies at a depth of 0.0 Å for O, 0.2 Å for Y and 1.4 Å for Al", "hse06_gap_eV": 7.36, "r2scan_rvv10_gap_without_spin_orbit_coupling_eV": 6.24, "spin_orbit_coupling_included": true, "bare_ionisation_energy_eV": 7.37, "bare_electron_affinity_eV": 0.02}, "film": {"formula": "Al4CO4", "space_group": "Cmc2_1", "lattice_lengths_A": [5.732, 8.5, 9.073], "face": "(110)", "cells_in_the_ending": 1, "outer_planes_before_relaxing": "O, Al₂ at 0.7 Å, O at 1.2 Å, CO₂ at 1.8 Å", "on_the_relaxed_bare_face": "each element's outermost atom lies at a depth of 0.0 Å for O, 0.8 Å for Al and 1.8 Å for C", "note": "The lattice lengths are the unstrained crystal's, and the bare levels the strained film's.", "hse06_gap_eV": 5.21, "r2scan_rvv10_gap_without_spin_orbit_coupling_eV": 4.27, "spin_orbit_coupling_included": false, "bare_ionisation_energy_eV": 7.42, "bare_electron_affinity_eV": 2.21}, "fit": "1 cell of Al₄CO₄(110) on 1 of YAlO₃(110), with [1-10] along [001], in 46.9 Å² and 162 atoms; the film is strained by +0.8% and +0.0% in the plane and −0.3% along its normal", "values": {"valence_offset_eV": 0.26, "conduction_offset_eV": -1.89, "work_of_separation_J_per_m2": 2.17, "shortest_distance_across_A": 1.76, "interface_dipole_eV": 0.3, "alignment": "straddling (type I), with the lower conduction edge in Al₄CO₄ and the higher valence edge in Al₄CO₄"}, "standard_errors": {}, "definitions": {"valence_offset_eV": "The film's valence edge less the substrate's.", "conduction_offset_eV": "The film's conduction edge less the substrate's.", "work_of_separation_J_per_m2": "The energy to part the interface into two relaxed slabs, with the film still strained.", "shortest_distance_across_A": "The shortest distance between an atom of the substrate and one of the film.", "interface_dipole_eV": "How far joining raises the film's levels against the substrate's, from where a common vacuum level puts them."}, "search": ["the learned potential PET-MAD, with D3's dispersion, relaxed 64 placings of 2 pairs of endings, and has a work of separation of 2.21 J/m² for this one", "YAlO₃ ends, before relaxing and in one cell of its face, in YO, O₂ at 0.5 Å, Al₂ at 1.3 Å, YO₂ at 2.1 Å (the cut goes through a plane of Y₂O₄, and leaves it partly filled, with YO₂)", "Al₄CO₄ ends, before relaxing and in one cell of its face, in O, Al₂ at 0.7 Å, O at 1.2 Å, CO₂ at 1.8 Å"], "other_endings": ["in the same DFT with YAlO₃ ending in O₂, YO at 0.4 Å, Al₂ at 1.2 Å, YO₂ at 2.0 Å (the cut goes through a plane of YO₅, and leaves it partly filled, with O₂), which ranks 0.10 J/m² behind: valence offset +2.15 eV, conduction offset +0.00 eV, dipole +1.79 eV and work of separation 2.03 J/m², with a bare ionisation energy of 7.78 eV for YAlO₃ and Al–O nearest across (its joined cell's furthest atom, of O, moved 1.24 Å; less sure, for a rearranged joined cell)"], "bonding": "shortest distance across 1.76 Å (Al–O, the film's atom first); contacts within 1.17 times their covalent radii and 0.7 Å of both atoms' shortest: Al–O 4.3 per nm² at 1.76–1.86 Å, O–Al 2.1 per nm² at 1.89 Å, O–Y 4.3 per nm² at 2.27–2.86 Å", "structure": {"cell_A": [[5.168, 0.0, 0.0], [0.0, 9.073, 0.0], [0.0, 0.0, 53.76]], "symbols": "Y O O O Al Al O Y O O O O Y O Al Al O Y O O O O Y O Al Al O Y O O O O Y O Al Al O Y O O O O Y O Al Al O Y O O O O Y O Al Al O Y O O O O Y O Al Al O Y O O O O Y O Al Al O Y O O O O Y O Al Al O O O Y O Al Al O C O O Al Al Al Al O O C O Al Al O O Al Al O C O O Al Al Al Al O O C O Al Al O O Al Al O C O O Al Al Al Al O O C O Al Al O O Al Al O C O O Al Al Al Al O O C O Al Al O", "substrate_atoms": 90, "positions_from_the_learned_potential_A": [[2.73, 1.77, 7.34], [2.38, 8.73, 7.13], [4.94, 1.73, 7.52], [3.49, 3.88, 7.75], [5.02, 3.29, 8.53], [2.57, 7.86, 8.58], [1.56, 2.39, 9.14], [0.11, 0.49, 9.35], [0.45, 4.81, 9.34], [3.58, 6.7, 9.42], [1.07, 7.54, 9.48], [3.07, 0.24, 9.6], [2.64, 4.62, 9.63], [4.13, 2.61, 9.98], [2.6, 1.79, 10.65], [5.16, 6.29, 10.4], [1.1, 0.88, 11.3], [2.53, 7.93, 11.47], [2.16, 3.34, 11.57], [4.09, 5.16, 11.59], [1.49, 5.94, 11.62], [4.74, 7.75, 11.69], [5.12, 3.16, 11.9], [3.65, 1.13, 12.06], [5.17, 0.24, 12.71], [2.58, 4.78, 12.68], [1.52, 8.41, 13.41], [0.06, 6.43, 13.56], [0.43, 1.8, 13.7], [3.65, 3.61, 13.79], [1.07, 4.4, 13.79], [3.01, 6.21, 13.88], [2.64, 1.57, 14.01], [4.1, 8.67, 14.16], [2.58, 7.76, 14.86], [0.0, 3.23, 14.86], [1.07, 6.86, 15.57], [2.52, 4.88, 15.72], [2.15, 0.25, 15.85], [4.1, 2.06, 15.94], [1.52, 2.85, 15.94], [4.74, 4.65, 16.03], [5.11, 0.02, 16.17], [3.65, 7.11, 16.32], [0.0, 6.21, 17.02], [2.58, 1.67, 17.02], [1.52, 5.31, 17.72], [0.06, 3.33, 17.87], [0.43, 7.77, 18.0], [3.65, 0.5, 18.09], [1.07, 1.29, 18.1], [3.01, 3.1, 18.18], [2.64, 7.54, 18.32], [4.1, 5.56, 18.47], [2.58, 4.66, 19.17], [0.0, 0.12, 19.17], [1.07, 3.75, 19.87], [2.52, 1.78, 20.02], [2.15, 6.22, 20.16], [4.1, 8.02, 20.24], [1.52, 8.81, 20.25], [4.74, 1.55, 20.34], [5.11, 5.99, 20.47], [3.65, 4.01, 20.62], [0.01, 3.12, 21.34], [2.58, 7.63, 21.31], [1.52, 2.25, 22.05], [0.03, 0.18, 22.15], [0.46, 4.68, 22.28], [3.66, 6.47, 22.35], [1.08, 7.26, 22.4], [2.99, 0.02, 22.47], [2.65, 4.45, 22.61], [4.06, 2.46, 22.84], [2.55, 1.55, 23.48], [0.03, 6.08, 23.54], [1.01, 0.71, 24.1], [2.53, 7.71, 24.26], [2.11, 3.09, 24.77], [4.13, 4.86, 24.38], [1.61, 5.67, 24.54], [4.69, 7.57, 24.53], [5.04, 2.84, 24.86], [3.53, 0.81, 25.01], [0.03, 9.02, 25.44], [2.8, 4.72, 25.54], [1.47, 8.19, 26.18], [0.27, 1.35, 26.59], [3.86, 3.66, 26.68], [2.37, 1.34, 26.89], [1.84, 1.58, 46.63], [3.06, 2.45, 45.83], [0.77, 0.75, 45.62], [2.68, 4.04, 45.36], [4.34, 1.41, 44.84], [4.41, 7.46, 44.69], [1.74, 8.56, 44.79], [0.83, 7.12, 44.25], [3.46, 8.83, 44.23], [2.53, 4.4, 43.69], [4.99, 2.52, 43.4], [4.19, 4.08, 43.02], [1.56, 2.99, 43.0], [1.57, 5.97, 42.98], [3.23, 8.64, 42.44], [0.11, 5.12, 42.03], [2.67, 7.02, 41.85], [4.99, 1.66, 41.83], [4.15, 6.22, 41.26], [1.31, 2.49, 41.25], [3.84, 0.59, 41.07], [0.69, 4.09, 40.64], [2.4, 1.44, 40.1], [2.4, 7.51, 40.08], [4.93, 8.62, 40.02], [4.14, 7.03, 39.68], [1.45, 8.93, 39.46], [0.58, 4.39, 38.88], [3.06, 2.49, 38.67], [2.27, 4.09, 38.32], [4.8, 2.97, 38.26], [4.8, 5.98, 38.24], [1.34, 8.62, 37.69], [3.35, 5.13, 37.28], [0.72, 7.03, 37.1], [3.05, 1.68, 37.07], [2.21, 6.21, 36.53], [4.54, 2.49, 36.5], [1.91, 0.59, 36.32], [3.92, 4.09, 35.91], [0.46, 1.44, 35.36], [0.46, 7.51, 35.34], [2.99, 8.62, 35.29], [2.2, 7.03, 34.94], [4.68, 8.93, 34.73], [3.81, 4.39, 34.14], [1.12, 2.49, 33.93], [0.34, 4.09, 33.58], [2.86, 2.97, 33.52], [2.86, 5.98, 33.51], [4.57, 8.62, 32.96], [1.4, 5.15, 32.55], [3.96, 7.02, 32.36], [1.14, 1.65, 32.34], [0.27, 6.21, 31.75], [2.59, 2.52, 31.75], [5.17, 0.56, 31.58], [1.92, 4.1, 31.2], [3.73, 1.47, 30.61], [3.69, 7.53, 30.63], [1.05, 8.6, 30.53], [0.22, 7.01, 30.12], [2.76, 8.93, 30.01], [1.82, 4.43, 29.42], [4.56, 2.73, 29.45], [3.6, 4.21, 29.17], [1.01, 2.92, 28.9], [0.81, 5.97, 28.61], [2.73, 8.66, 28.29], [4.38, 5.08, 27.77], [1.96, 7.18, 27.54], [3.18, 6.06, 26.85]], "relaxed_positions_A": [[2.73, 1.77, 7.34], [2.38, 8.73, 7.13], [4.94, 1.73, 7.52], [3.49, 3.88, 7.75], [5.02, 3.29, 8.53], [2.57, 7.86, 8.58], [1.56, 2.39, 9.14], [0.11, 0.49, 9.35], [0.45, 4.81, 9.34], [3.58, 6.7, 9.42], [1.07, 7.54, 9.48], [3.07, 0.24, 9.6], [2.64, 4.62, 9.63], [4.13, 2.61, 9.98], [2.6, 1.79, 10.65], [5.16, 6.29, 10.4], [1.1, 0.88, 11.3], [2.53, 7.93, 11.47], [2.16, 3.34, 11.57], [4.09, 5.16, 11.59], [1.49, 5.94, 11.62], [4.74, 7.75, 11.69], [5.12, 3.16, 11.9], [3.65, 1.13, 12.06], [5.17, 0.24, 12.71], [2.58, 4.78, 12.68], [1.52, 8.41, 13.41], [0.06, 6.43, 13.56], [0.43, 1.8, 13.7], [3.65, 3.61, 13.79], [1.07, 4.4, 13.79], [3.01, 6.21, 13.88], [2.64, 1.57, 14.01], [4.1, 8.67, 14.16], [2.58, 7.76, 14.86], [0.0, 3.23, 14.86], [1.07, 6.86, 15.57], [2.52, 4.88, 15.72], [2.15, 0.25, 15.85], [4.1, 2.06, 15.94], [1.52, 2.85, 15.94], [4.74, 4.65, 16.03], [5.11, 0.02, 16.17], [3.65, 7.11, 16.32], [0.0, 6.21, 17.02], [2.58, 1.67, 17.02], [1.52, 5.31, 17.72], [0.06, 3.33, 17.87], [0.43, 7.77, 18.0], [3.65, 0.5, 18.09], [1.07, 1.29, 18.1], [3.01, 3.1, 18.18], [2.64, 7.54, 18.32], [4.1, 5.56, 18.47], [2.58, 4.66, 19.17], [0.0, 0.12, 19.17], [1.07, 3.75, 19.87], [2.52, 1.78, 20.02], [2.15, 6.22, 20.16], [4.1, 8.02, 20.24], [1.52, 8.81, 20.25], [4.74, 1.55, 20.34], [5.11, 5.99, 20.47], [3.65, 4.01, 20.62], [0.0, 3.12, 21.34], [2.58, 7.63, 21.31], [1.51, 2.25, 22.06], [0.03, 0.18, 22.14], [0.45, 4.68, 22.28], [3.66, 6.47, 22.36], [1.08, 7.25, 22.4], [2.99, 0.02, 22.47], [2.65, 4.45, 22.61], [4.06, 2.46, 22.84], [2.55, 1.54, 23.49], [0.03, 6.08, 23.55], [1.01, 0.71, 24.11], [2.53, 7.71, 24.26], [2.11, 3.09, 24.79], [4.13, 4.85, 24.38], [1.61, 5.66, 24.54], [4.69, 7.56, 24.54], [5.04, 2.83, 24.86], [3.53, 0.81, 25.01], [0.02, 9.02, 25.44], [2.81, 4.73, 25.55], [1.46, 8.19, 26.19], [0.25, 1.34, 26.6], [3.89, 3.68, 26.68], [2.35, 1.33, 26.89], [1.84, 1.58, 46.63], [3.07, 2.45, 45.82], [0.78, 0.75, 45.61], [2.69, 4.04, 45.35], [4.35, 1.41, 44.84], [4.42, 7.46, 44.69], [1.74, 8.56, 44.79], [0.84, 7.12, 44.24], [3.46, 8.83, 44.22], [2.54, 4.4, 43.68], [4.99, 2.52, 43.39], [4.2, 4.08, 43.01], [1.56, 2.99, 42.99], [1.58, 5.96, 42.98], [3.24, 8.64, 42.43], [0.12, 5.12, 42.02], [2.67, 7.02, 41.84], [5.0, 1.66, 41.82], [4.16, 6.21, 41.26], [1.32, 2.49, 41.24], [3.85, 0.59, 41.06], [0.7, 4.09, 40.64], [2.41, 1.44, 40.09], [2.41, 7.51, 40.07], [4.94, 8.62, 40.01], [4.15, 7.03, 39.67], [1.46, 8.93, 39.46], [0.59, 4.39, 38.87], [3.07, 2.49, 38.66], [2.28, 4.09, 38.31], [4.81, 2.97, 38.25], [4.81, 5.98, 38.23], [1.35, 8.62, 37.69], [3.36, 5.13, 37.28], [0.73, 7.03, 37.09], [3.05, 1.68, 37.07], [2.22, 6.21, 36.52], [4.54, 2.49, 36.49], [1.92, 0.59, 36.31], [3.93, 4.09, 35.9], [0.47, 1.44, 35.35], [0.47, 7.51, 35.33], [3.0, 8.62, 35.28], [2.21, 7.03, 34.93], [4.69, 8.93, 34.72], [3.82, 4.39, 34.13], [1.13, 2.49, 33.92], [0.34, 4.09, 33.58], [2.87, 2.97, 33.51], [2.87, 5.98, 33.5], [4.58, 8.63, 32.95], [1.41, 5.15, 32.55], [3.97, 7.02, 32.36], [1.13, 1.66, 32.33], [0.28, 6.22, 31.75], [2.59, 2.51, 31.74], [5.17, 0.57, 31.56], [1.92, 4.1, 31.19], [3.74, 1.48, 30.58], [3.7, 7.53, 30.63], [1.06, 8.6, 30.52], [0.23, 7.01, 30.13], [2.77, 8.93, 30.0], [1.82, 4.42, 29.4], [4.56, 2.72, 29.4], [3.61, 4.22, 29.16], [1.02, 2.92, 28.86], [0.81, 5.97, 28.61], [2.74, 8.65, 28.28], [4.38, 5.1, 27.77], [1.96, 7.18, 27.54], [3.18, 6.07, 26.83]], "largest_force_eV_per_A": 0.031}, "notes_on_the_results": {"warnings": ["YAlO₃'s bare levels, and so the dipole, are those of its partly filled plane, and may be far from a real surface's. So may the line-up, where the crystals hardly bond."]}, "run_times": ["structure search with the learned potential PET-MAD and D3 (162 atoms): 512 s on 16 vCPUs (AMD EPYC).", "r²SCAN+rVV10 potentials and edges of a bulk crystal in our DFT code, 2 runs (18 to 20 atoms): 7 to 11 s each on 16 vCPUs (AMD EPYC).", "HSE06 band edges of a bulk crystal in our DFT code, 2 runs (18 to 20 atoms): 8 to 10 s each on 16 vCPUs (AMD EPYC).", "r²SCAN+rVV10 relaxation of a slab in our DFT code, 5 runs (72 to 162 atoms): 64 to 357 s each on 16 vCPUs (Intel Xeon).", "r²SCAN+rVV10 single point of a slab in our DFT code, 5 runs (72 to 162 atoms): 24 to 134 s each on 16 vCPUs (AMD EPYC)."]}